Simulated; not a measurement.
{"formula": "NH4SbO2", "space_group": "P2_1/c", "property": "orbital make-up of the electronic states", "method": {"name": "r²SCAN+rVV10, with Löwdin's projections of the states", "program": "our DFT code", "known_error": "In our tests on 61 crystals, our DFT code and VASP agreed within 0.05 eV on a centre and 1 point on a share nine times in ten, but another choice of orbitals often changes a share by 10 to 60% of itself, and typically moves a centre by 0.1 eV, or by 0.3 for an early metal's d and 0.7 for a metal's p."}, "notes": ["Our DFT code projects the states on free atoms' orbitals, made orthogonal by Löwdin's method, and our own script averages over energy, so counts and shares are approximate.", "A shell's centre is the mean energy of the middle 80% of its filled states, over all its element's atoms, and its marks are the means around their 10% and 90% points. Its count includes its share of the bonds, so a formally empty shell has one too.", "What a shell has below the lowest energy that is counted, as in the 2s bands of N, O and F, is left out, so its count can be short.", "Energies are from the valence-band top, and states are counted down to −12 eV, or −17 for Sb 5s. A shell may have gaps between its marks, so its centre is a mean and needn't be a level. Weight in a distant band can pull a mark far out, and the centre too.", "The shares of the highest filled and the lowest empty state are means over any states that are degenerate with them. Those within 0.3 eV can differ, since a flatter band nearby can outweigh that state.", "The rest of the states lies in shells that aren't named, such as most elements' outer s, or in no orbital, as between the atoms.", "These states are calculated without spin–orbit coupling, which would split Sb 5p.", "The remaining notes are on the crystal's structure and ground state.", "The gap in r²SCAN+rVV10 is typically 20 to 30% too narrow, by our tests."], "values": {"filled_shells": {"N 2p": {"electrons_per_atom": 4.3, "centre_eV": -7.36, "lower_mark_eV": -8.0, "upper_mark_eV": -4.2}, "H 1s": {"electrons_per_atom": 0.5, "centre_eV": -7.48, "lower_mark_eV": -8.1, "upper_mark_eV": -6.2}, "Sb 5s": {"electrons_per_atom": 1.4, "centre_eV": -5.95, "lower_mark_eV": -8.8, "upper_mark_eV": -0.5}, "Sb 5p": {"electrons_per_atom": 1.7, "centre_eV": -2.98, "lower_mark_eV": -5.6, "upper_mark_eV": -0.5}, "O 2p": {"electrons_per_atom": 5.0, "centre_eV": -2.36, "lower_mark_eV": -6.2, "upper_mark_eV": -0.8}}, "shares_within_0.3_eV_of_the_valence_band_top_percent": {"O 2p": 56, "Sb 5p": 21, "Sb 5s": 17, "N 2p": 1, "H 1s": 1, "the rest": 3}, "shares_within_0.3_eV_of_the_conduction_band_bottom_percent": {"Sb 5p": 67, "O 2p": 15, "H 1s": 1, "Sb 5s": 1, "the rest": 16}, "shares_of_the_highest_filled_state_percent": {"O 2p": 54, "Sb 5p": 22, "Sb 5s": 20, "H 1s": 1, "the rest": 3}, "shares_of_the_lowest_empty_state_percent": {"Sb 5p": 68, "O 2p": 14, "H 1s": 1, "the rest": 17}}, "structure": {"cell": {"a": 5.283, "b": 4.773, "c": 12.63, "beta": 92.69}, "sites": [["N", "4e", 0.2472, 0.2466, 0.005], ["H", "4e", 0.0916, 0.2489, 0.0525], ["H", "4e", 0.2417, 0.0633, 0.9586], ["H", "4e", 0.2407, 0.0736, 0.4563], ["H", "4e", 0.4148, 0.2495, 0.0508], ["Sb", "4e", 0.2645, 0.724, 0.2485], ["O", "4e", 0.2336, 0.7438, 0.8985], ["O", "4e", 0.3696, 0.1786, 0.7519]], "relaxed_in": "r²SCAN+rVV10", "starting_structure": "a guess, made by putting other elements into another crystal's structure, and relaxing or resizing it with learned potentials"}, "ground_state": {"method": "r²SCAN+rVV10", "program": "our DFT code", "energy_above_hull_meV_per_atom": 0, "magnetic_order": "none"}, "run_times": {"this_property": ["Our DFT code, r²SCAN+rVV10 single point with density of states (32 atoms, 90 k-points, 660-point k-mesh for the density of states): 1.7 min on 16 vCPUs (Intel Xeon)."]}}